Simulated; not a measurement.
{"formula": "La2RuIr3", "space_group": "P6_3/mmc", "property": "plasma frequency and Fermi velocity", "method": {"name": "r²SCAN", "program": "The DFT code and BoltzTraP2 26.3.1", "known_error": "In our tests on 28 metals, its plasma frequencies missed the measured ones by 13% in the median and were mostly too high, most of all in the magnets Fe and FeSn, at 1.7 and 2.6 times the measured."}, "notes": ["BoltzTraP2 interpolated the bands from 1254 irreducible k-points. The sums over the Fermi surface are at 300 K, without spin–orbit coupling. The plasma frequency is Drude's, unscreened. All electrons are taken to have one mean free path λ, which isn't calculated. Correlations that make electrons heavier are left out."], "values": {"plasma_frequency_eV": 3.28, "rms_fermi_velocity_1e5_m_per_s": 3.87, "resistivity_times_mean_free_path_1e-16_ohm_m2": 18.2, "lowest_plasma_frequency_eV": 2.42, "highest_plasma_frequency_eV": 4.54, "resistivity_times_mean_free_path_along_best_axis_1e-16_ohm_m2": 9.82, "resistivity_times_mean_free_path_along_worst_axis_1e-16_ohm_m2": 31.7}, "structure": {"cell": {"a": 5.454, "c": 8.843}, "sites": [["La", "4f", "1/3", "2/3", 0.069], ["Ru", "2a", 0, 0, 0], ["Ir", "6h", 0.8332, 0.6664, 0.25]], "relaxed_in": "r²SCAN", "starting_structure": "a guess, made by putting other elements into a known structure and scaling its cell"}, "ground_state": {"method": "r²SCAN", "program": "dft", "energy_above_hull_meV_per_atom": 43, "magnetic_order": "none"}, "notes_on_the_results": {"notes": ["The plasma frequency is 2.42 eV in the ab plane and 4.54 along c, with a root mean square of 3.28. On their own k-mesh, these sums have 0.52 states per eV and atom at the Fermi level.", "The resistivity times λ is 31.7 × 10⁻¹⁶ Ω m² in the ab plane and 9.82 along c, with a harmonic mean of 18.2."]}, "run_times": {"this_property": ["r²SCAN single point with band energies (12 atoms, 245 k-points, bands at 48 k-points): 23 s on 4 vCPUs (AMD EPYC).", "r²SCAN single point with band energies, 9 runs (12 atoms, 245 k-points): from 10 s (bands at 95 k-points) to 31 s (bands at 320 k-points) on 16 vCPUs (AMD EPYC), summing to 3.2 min.", "BoltzTraP2, band interpolation and Boltzmann transport, 5 runs (12 atoms, 10 bands): from 3 s (95 irreducible k-points) to 15 s (1,254 irreducible k-points) on 4 vCPUs (Intel Xeon), summing to 31 s.", "Together these used 55 vCPU-minutes."]}}